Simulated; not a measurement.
{"formula": "Ra(OH)2·3H2O", "space_group": "Pnma", "property": "Bader charges", "method": {"name": "r²SCAN+rVV10, with Bader's analysis of the density", "program": "our DFT code", "known_error": "In our tests on over 100 crystals, our DFT code's and VASP's mean charges of an element differed by 0.01 e in the median, and by about 0.3 e at most, in perchlorates, where our DFT code's match a calculation with all the electrons."}, "notes": ["Sites are numbered by element in the order of the structure's list, and are given only where an element's atoms differ by 0.05 e or more.", "A Bader charge is not an oxidation state: in a salt it's usually smaller, and in an alloy it also counts how the atoms share the space.", "Our own script averages the atoms' charges, and gives any maximum of the density on a bond between two like atoms of a non-metal or metalloid to those atoms.", "The values leave out spin–orbit coupling.", "The remaining notes are on the crystal's structure and ground state.", "Nearly all the compounds of Ra from which the hull is built are copies of like elements' compounds, so a missing competing phase is likelier than usual.", "The gap in r²SCAN+rVV10 is typically 20 to 30% too narrow, by our tests."], "values": {"mean_charges_e": {"Ra": 1.72, "O": -1.32, "H": 0.61}, "charges_of_unlike_sites_e": {"H1": 0.56, "H2": 0.62, "H3": 0.63, "H4": 0.63}, "mean_basin_volumes_Å3": {"Ra": 28.2, "O": 17.6, "H": 1.7}}, "structure": {"cell": {"a": 7.695, "b": 11.235, "c": 6.023}, "sites": [["Ra", "4c", 0.0349, 0.25, 0.0728], ["O", "4c", 0.4002, 0.25, 0.9712], ["O", "8d", 0.0602, 0.0755, 0.7459], ["O", "8d", 0.2267, 0.0943, 0.3678], ["H", "8d", 0.0356, 0.5204, 0.2726], ["H", "8d", 0.0424, 0.68, 0.3986], ["H", "8d", 0.17, 0.0805, 0.5167], ["H", "8d", 0.1973, 0.5237, 0.8324]], "relaxed_in": "r²SCAN+rVV10", "starting_structure": "a guess, made by putting other elements into another crystal's structure, with its cell estimated from like compounds, by learned potentials and a fit to DFT's volumes"}, "ground_state": {"method": "r²SCAN+rVV10", "program": "our DFT code", "energy_above_hull_meV_per_atom": 0, "magnetic_order": "none"}, "run_times": {"this_property": ["Our DFT code, r²SCAN+rVV10 single point with Bader charges (56 atoms, 90 k-points): 38 s on 16 vCPUs (Intel Xeon)."]}}